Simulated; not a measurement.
{"material": "amorphous Ge₃₅Sb₂₀Te₄₅", "family": "chalcogenide glasses", "design": {"Ge": 35, "As": 0, "Sb": 20, "Si": 0, "Ga": 0, "chalcogens": {"Te": 100}}, "nominal_atomic_percent": {"Ge": 35, "Sb": 20, "Te": 45.0}, "method": "One small cell of this glass, which a learned potential quenched from the melt. r²SCAN-D3 in the DFT code relaxed the atoms without spin, in a cell whose volume the potential had set, and HSE06 was run on the result. A gap lies between a cell's highest filled and lowest empty levels at Γ. The gap without tail states leaves about four orbitals per hundred atoms out of each band. The formation energy is from the elements' crystals, with no correction. The quench is many orders of magnitude faster than any real melt's, and the glass has no hydrogen or pores, so a deposited film may be denser or lighter. This composition may crystallise or unmix when it is really melted. In tests r²SCAN-D3 lowered the potential's resting cells by 20 to 75 meV/atom, so the potential's structures are approximate.", "check_against_measurements": "None of these values has been checked against measurements.", "atoms_in_the_cell": {"Ge": 28, "Sb": 16, "Te": 36}, "shows_crystalline_order": false, "formation_energy_ev_per_atom": 0.051, "r2scan_gap_ev": 0.424, "r2scan_gap_without_tail_states_ev": 0.964, "hse06_gap_ev": 0.578, "hse06_gap_without_tail_states_ev": 1.208, "relaxation": {"converged": true, "steps": 30, "energy_change_ev": -2.389, "largest_force_left_ev_per_angstrom": 0.037}, "structure_from_the_learned_potential": {"cubic_cell_side_angstrom": 13.62, "positions_angstrom": {"Ge": [[1.514, 5.777, 8.513], [10.244, 12.523, 2.561], [1.709, 3.717, 2.412], [11.133, 0.947, 7.467], [4.082, 10.628, 10.526], [11.88, 11.907, 12.776], [13.099, 6.071, 9.948], [13.076, 9.82, 2.192], [13.068, 8.554, 10.532], [3.289, 7.641, 8.081], [11.976, 6.294, 2.182], [1.727, 0.537, 10.5], [7.555, 12.379, 9.323], [6.044, 2.341, 9.064], [8.882, 4.056, 3.186], [9.327, 2.171, 10.809], [5.894, 0.3, 12.381], [3.426, 6.915, 5.574], [0.456, 13.548, 1.914], [0.183, 11.724, 7.922], [5.583, 6.491, 4.292], [5.659, 7.938, 2.184], [4.548, 1.388, 1.059], [9.371, 8.438, 3.866], [6.468, 4.203, 3.787], [6.064, 10.024, 5.177], [4.037, 0.948, 3.543], [4.427, 3.863, 7.836]], "Sb": [[13.408, 7.266, 0.03], [2.088, 11.027, 5.533], [13.173, 4.667, 12.239], [10.582, 8.392, 7.54], [13.066, 2.592, 8.283], [10.802, 3.954, 5.062], [7.413, 10.116, 12.707], [10.253, 10.996, 6.133], [11.181, 12.167, 8.596], [8.932, 6.243, 10.679], [1.705, 8.463, 4.212], [4.493, 5.879, 11.349], [8.52, 2.326, 1.109], [8.582, 4.305, 6.954], [3.227, 9.054, 1.837], [8.594, 1.685, 8.146]], "Te": [[7.602, 11.987, 6.262], [11.941, 7.197, 4.669], [2.683, 3.867, 10.021], [6.535, 7.396, 13.262], [5.779, 3.769, 1.239], [10.815, 1.129, 4.913], [11.56, 0.525, 0.786], [9.245, 6.413, 1.95], [1.582, 1.575, 4.238], [1.848, 4.822, 6.018], [6.764, 9.76, 9.906], [5.022, 13.584, 9.738], [2.376, 6.483, 0.812], [10.373, 4.709, 12.604], [7.597, 0.027, 2.29], [12.6, 3.76, 2.23], [5.673, 2.193, 5.258], [10.801, 5.214, 8.688], [4.886, 11.411, 13.17], [12.685, 1.462, 10.828], [0.785, 11.288, 0.271], [2.089, 2.046, 0.233], [12.936, 11.88, 3.973], [6.843, 3.349, 11.337], [5.589, 6.274, 8.682], [7.558, 7.546, 5.806], [4.113, 11.907, 3.687], [7.261, 9.998, 2.603], [10.306, 8.902, 10.49], [1.165, 11.473, 10.4], [4.104, 10.227, 7.498], [10.595, 10.219, 0.934], [8.586, 13.271, 11.869], [1.537, 0.689, 7.733], [2.767, 8.161, 10.943], [13.433, 8.801, 7.765]]}}, "structure_relaxed_by_dft": {"cubic_cell_side_angstrom": 13.62, "positions_angstrom": {"Ge": [[1.863, 5.813, 8.671], [10.49, 12.509, 2.79], [1.829, 3.815, 2.467], [10.838, 0.854, 7.709], [4.205, 10.673, 10.434], [11.687, 12.328, 12.832], [13.315, 6.086, 9.904], [13.371, 10.062, 1.654], [12.992, 8.454, 10.727], [3.728, 7.552, 8.292], [12.084, 6.583, 2.337], [1.892, 0.565, 10.466], [7.664, 12.37, 9.089], [6.018, 2.386, 9.071], [8.922, 4.018, 3.216], [9.065, 2.461, 11.722], [6.024, 0.165, 12.479], [3.653, 6.834, 5.705], [0.504, 13.612, 2.118], [13.349, 11.654, 7.748], [5.585, 6.372, 4.134], [5.531, 7.767, 1.943], [4.455, 1.121, 1.181], [9.128, 8.629, 3.738], [6.488, 4.103, 3.699], [5.732, 9.896, 5.123], [4.08, 0.938, 3.763], [3.577, 2.988, 7.678]], "Sb": [[13.066, 7.764, 0.035], [1.993, 10.892, 5.375], [13.493, 4.245, 11.832], [10.549, 8.37, 6.934], [13.061, 2.385, 8.001], [10.524, 3.765, 5.318], [7.52, 10.281, 12.552], [10.012, 11.138, 5.861], [10.699, 11.965, 8.585], [9.422, 5.997, 10.193], [2.01, 8.249, 4.106], [4.584, 6.009, 11.683], [8.718, 2.21, 1.123], [8.203, 4.21, 6.981], [3.133, 8.897, 1.523], [8.831, 2.211, 8.915]], "Te": [[7.271, 11.875, 6.101], [12.426, 7.875, 4.729], [2.645, 3.825, 10.285], [6.676, 7.321, 13.183], [5.719, 3.515, 1.25], [10.149, 0.983, 5.199], [11.609, 0.836, 1.097], [9.419, 6.379, 2.057], [1.498, 1.562, 4.172], [1.931, 4.78, 6.151], [6.845, 9.814, 9.79], [5.1, 13.534, 9.783], [1.918, 6.509, 0.519], [10.603, 4.772, 12.452], [7.763, 13.477, 2.17], [12.723, 4.059, 2.217], [6.042, 2.416, 5.625], [11.389, 5.334, 8.286], [4.9, 11.299, 13.169], [12.81, 1.702, 10.706], [0.827, 11.828, 13.52], [1.968, 1.955, 0.409], [13.047, 11.963, 4.112], [6.443, 3.332, 11.612], [5.797, 6.105, 9.101], [7.427, 7.55, 5.627], [3.943, 11.853, 3.562], [7.104, 9.833, 2.386], [10.289, 8.659, 10.661], [0.851, 11.652, 10.268], [3.934, 10.187, 7.517], [10.726, 10.392, 0.956], [8.716, 12.919, 11.839], [1.862, 0.76, 7.714], [2.932, 8.258, 10.97], [13.203, 8.901, 7.834]]}}, "run_times": ["a learned potential's quench at 0.5 K/ps in LAMMPS, 4 melts to a run, 4 runs (400 atoms): 4,884 to 4,921 s each on 4 vCPUs (AMD EPYC).", "a learned potential's quench of 6 small cells in LAMMPS (80 atoms): 160 s on 4 vCPUs (Intel Xeon).", "r²SCAN-D3 relaxation, 6 runs (80 atoms): 143 to 391 s each on 16 vCPUs (AMD EPYC, Intel Xeon).", "r²SCAN-D3 single point, 6 runs (80 atoms): 10 to 21 s each on 16 vCPUs (AMD EPYC, Intel Xeon).", "HSE06 single point, 6 runs (80 atoms): 31 to 45 s each on 16 vCPUs (AMD EPYC, Intel Xeon)."]}